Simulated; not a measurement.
{"step": "C–H → H in one of that atom's back bonds", "site": "a dangling bond on C, backed by three Si", "place": "0.8 Å into the 4H-SiC from interface 2, the C face, (000-1), of 4H-SiC under SiO₂", "stack": "SiO₂ on the polar faces of 4H-SiC", "series": ["the step X–H → H in one of that atom's back bonds (X is the site's own atom), at the dangling bonds in a stack of SiO₂ on the polar faces of 4H-SiC"], "model": "The clean cell has 282 atoms and is 11.1 × 11.1 Å in the plane. It repeats 15 Å of 4H-SiC and 11 Å of amorphous SiO₂, with no vacuum. In the plane the 4H-SiC has r²SCAN's lattice constant (a = 3.078 Å). The film is one small, fully bonded network of about 2.2 g/cm³, which stands in for the glass. Interface 1 has 11 Si–O bonds to the film, with one C adatom on three Si. Interface 2 has eight C–Si and three C–O bonds to the film. The cell is one of 48 networks that were annealed by switching bonds under a model of springs, with eight H atoms on chosen sorts of site. The learned potential PET-MAD relaxed the lowest, and r²SCAN chose among eight for a low energy, a clean gap, a small field in the channel and a usual density. The cell was aged until 47 anneals and pushes with PET-MAD proposed nothing that r²SCAN put 0.01 eV lower. r²SCAN then relaxed its atoms and its period. A real interface has many local structures, and this is only one.", "method": "Plane-wave PAW DFT, with waves that fade out about a cutoff of 510 eV and end at 561, the one k-point (¼, ¼, ¼) and 0.01 eV of Gaussian smearing. A model of springs sketched routes for this step, with its possible partners and the sides from which they meet. PET-MAD and another learned potential followed those, and proposed 3 routes. The meta-GGA r²SCAN took a single point at each one's top, and relaxed the ends of each, with all atoms free in a fixed lattice.", "no_result": "No barrier could be calculated, as no route that was tried had both two stable ends and a converged band.", "each_route_in_r²SCAN": ["Its end relaxed to the start's bonds, or most of the way.", "Its end relaxed to the start's bonds, or most of the way.", "Its end relaxed to the start's bonds, or most of the way."], "what_one_route's_ends_relaxed_to_in_r²SCAN": {"start": [{"atom": "H283", "bonds_angstrom": {"C4": 1.097}}, {"atom": "C4", "bonds_angstrom": {"H283": 1.097, "Si18": 1.863, "Si30": 1.865, "Si21": 1.872}, "bond_angles_degrees": [107.2, 108.5, 108.9, 109.7, 111.2, 111.3]}, {"atom": "Si18", "bonds_angstrom": {"C33": 1.854, "C4": 1.863, "C14": 1.872, "C3": 1.893}, "bond_angles_degrees": [105.0, 109.3, 109.8, 110.2, 110.8, 111.6]}], "end": [{"atom": "H283", "bonds_angstrom": {"C4": 1.096}}, {"atom": "C4", "bonds_angstrom": {"H283": 1.096, "Si18": 1.863, "Si30": 1.865, "Si21": 1.872}, "bond_angles_degrees": [107.2, 108.5, 108.9, 109.7, 111.2, 111.3]}, {"atom": "Si18", "bonds_angstrom": {"C33": 1.854, "C4": 1.863, "C14": 1.872, "C3": 1.892}, "bond_angles_degrees": [105.0, 109.3, 109.8, 110.2, 110.8, 111.6]}]}, "run_times": ["r²SCAN relaxation (282 atoms): 48 s on 16 vCPUs (AMD EPYC).", "r²SCAN single point with a search for lower states in the DFT code (282 atoms): 100 s on 16 vCPUs (AMD EPYC).", "sketches of the reaction's routes from a model of springs: 6 s on 2 vCPUs (AMD EPYC).", "searches for saddles and their ends with a learned potential, and not DFT (282 atoms): 7 s on one shared H100.", "search of the reaction's routes with the learned potential PET-MAD (282 atoms): 929 s on 16 vCPUs (Intel Xeon).", "r²SCAN single point, 3 runs (282 atoms): 37 to 129 s each on 16 vCPUs (AMD EPYC, Intel Xeon).", "r²SCAN relaxation of a reaction's end in the DFT code, 6 runs (282 atoms): 51 to 184 s each on 16 vCPUs (AMD EPYC, Intel Xeon)."]}